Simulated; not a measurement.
{"material": "P-3m1 Ni₂In₃(0001) on C2/m As₂Te₃(001)", "family": "metals on semiconductors and insulators", "design": {"substrate": "As2Te3", "film": "Ni2In3", "fit": 1}, "method": "One abrupt interface between two stoichiometric slabs in vacuum, at 0 K, with the film strained to the substrate. Indices are on the axes of each space group's standard setting. Each crystal was relaxed beforehand in r²SCAN+rVV10 in VASP. The learned potential PET-MAD ranked its faces and endings, and with D3 chose the arrangement, and but for magnetic metals and some other magnets set the film's thinning and inner displacements and each slab's far face, which DFT holds as they are. r²SCAN+rVV10 in our DFT code (PAW, 480 eV, dipole correction) relaxed up to 6 Å on each side of the interface, and the same atoms of each slab alone, for up to three pairs of endings. The values are those of the pair with the highest work of separation less the cost of its two cuts, which is the potential's less what the bare slabs gain in DFT. Band edges are those of the unstrained bulk crystals in HSE06, plus any spin–orbit shift from r²SCAN in VASP, lined up by the atoms' potentials in each slab's middle, and followed to the interface along any field there.", "check_against_measurements": {"summary": "The barriers were compared with published measurements on 249 pairs, whatever face was measured and with a pair's two barriers related by its measured gap, and were 0.45 eV off for electrons and 0.53 for holes (root mean square), with the largest misses on wide gaps. Their differences between two substrates under one metal beat predicting none, though for electrons only narrowly without the gaps of over 5 eV, but those between two metals on one substrate didn't: they were 0.44 eV off against 0.38, though 70% of those measured at 0.2 eV or more had the right sign. The works were compared with those of 62 pairs, mostly from liquid drops on ceramics or glass and then raised by 28% (the median by which the solid metals' calculated surface energies exceed their liquids' measured surface tensions), and were 0.76 J/m² too high on average, most of all on nitrides, SiC and diamond, and their differences were worse than predicting none (1.04 against 0.54 J/m²). The dipole is unchecked. Where two metals' barriers were calculated to differ by 0.65 eV or more, the measured difference was typically a third of that, so a ranking of metals is the calculation's, and may not hold in real contacts. The 25 electron barriers that were calculated at 0.6 eV or less, with 1.5 eV or more for holes, were 0.5 eV too low on average. About a fifth of the library was added after this comparison: most of its magnets, ordered alloys and semimetals, every crystal of over 24 atoms, and those with Pr, Nd or a noble gas. Eleven electron barriers with those metals, seven of them Cr's, were then 0.77 eV off, or 0.43 without Cr on BN, which was 2.2 eV too low. Three more were stopped unfinished.", "properties": {"electron barrier": {"bar": "missed, with an error in a change of substrate of 0.63 eV, against a bar of 0.40 and 1.31 for predicting no change", "least_change_taken_as_resolved": "0.65 eV"}, "hole barrier": {"bar": "missed, with an error in a change of substrate of 0.80 eV, against a bar of 0.40 and 1.71 for predicting no change", "least_change_taken_as_resolved": "0.8 eV"}}, "failed": {"a barrier's change between two metals on one substrate": "an error of 0.44 eV, against a bar of 0.40 and 0.38 for predicting no change", "work of separation": "an error in a change of 1.04 J/m², against a bar of 0.45 and 0.54 for predicting no change"}}, "known_limit": "Against measurements of liquid metals on crystals with a gap, this method's works of separation did worse than predicting no change. They are those of ideal, clean faces, and can be many times the measured ones, above all on diamond, SiC and nitrides. Our DFT code often warns that a k-mesh, which is shifted off Γ, lacks the crystal's symmetry. For 107 bulk crystals with that warning, the HSE06 gaps were within 0.1 eV of VASP's. Its effect on the slabs is untested.", "warnings": ["Spin–orbit coupling may close or invert As₂Te₃'s gap, which these edges don't allow for, so they may be out by a few tenths of an eV.", "Nothing tests how far the two crystals would react in time, or whether this interface could be grown. Other faces, endings or oxygen contents can give very different values."], "caution": "Some of these results are doubtful; see the notes after them.", "substrate": {"formula": "As2Te3", "space_group": "C2/m", "lattice_lengths_A": [14.653, 4.022, 10.022], "face": "(001)", "cells_in_the_ending": 1, "outer_planes_before_relaxing": "As, Te at 1.0 Å, Te at 1.5 Å, As at 3.0 Å", "on_the_relaxed_bare_face": "each element's outermost atom lies at a depth of 0.0 Å for As and 0.8 Å for Te", "hse06_gap_eV": 0.67, "r2scan_rvv10_gap_without_spin_orbit_coupling_eV": 0.57, "spin_orbit_coupling_included": true, "bare_ionisation_energy_eV": 4.89, "bare_electron_affinity_eV": 4.23}, "film": {"formula": "Ni2In3", "space_group": "P-3m1", "lattice_lengths_A": [4.377, 4.377, 5.264], "face": "(0001)", "cells_in_the_ending": 1, "outer_planes_before_relaxing": "In, Ni at 1.1 Å, In at 1.9 Å, Ni at 2.6 Å", "on_the_relaxed_bare_face": "each element's outermost atom lies at a depth of 0.0 Å for In and 1.1 Å for Ni", "note": "The lattice lengths are the unstrained crystal's, and the bare levels the strained film's.", "bare_work_function_eV": 4.36}, "fit": "7 cells of Ni₂In₃(0001) on 4 of As₂Te₃(001), with [1-100] along [1-10], in 117.9 Å² and 225 atoms; the film is strained by +2.3% and −0.8% in the plane and −0.1% along its normal", "values": {"electron_barrier_eV": 0.23, "hole_barrier_eV": 0.44, "work_of_separation_J_per_m2": 1.24, "shortest_distance_across_A": 2.3, "interface_dipole_eV": -0.09}, "standard_errors": {}, "definitions": {"electron_barrier_eV": "The substrate's conduction edge less the Fermi level.", "hole_barrier_eV": "The Fermi level less the substrate's valence edge.", "work_of_separation_J_per_m2": "The energy to part the interface into two relaxed slabs, with the film still strained.", "shortest_distance_across_A": "The shortest distance between an atom of the substrate and one of the film.", "interface_dipole_eV": "How far joining raises the film's levels against the substrate's, from where a common vacuum level puts them."}, "search": ["the learned potential PET-MAD, with D3's dispersion, relaxed 32 placings, and has a work of separation of 1.31 J/m² for this one", "As₂Te₃ ends, before relaxing and in one cell of its face, in As, Te at 1.0 Å, Te at 1.5 Å, As at 3.0 Å", "Ni₂In₃ ends, before relaxing and in one cell of its face, in In, Ni at 1.1 Å, In at 1.9 Å, Ni at 2.6 Å"], "other_endings": [], "bonding": "shortest distance across 2.30 Å (Ni–As, the film's atom first); contacts within 1.17 times their covalent radii and 0.7 Å of both atoms' shortest: Ni–As 3.4 per nm² at 2.30–2.41 Å, In–As 5.9 per nm² at 2.60–2.95 Å, Ni–Te 0.8 per nm² at 2.65 Å, In–Te 7.6 per nm² at 2.85–3.25 Å", "structure": {"cell_A": [[2.011, 7.327, 0.0], [-14.076, 7.327, 0.0], [0.0, 0.0, 57.6]], "symbols": "As Te Te As Te Te As Te Te As As Te Te As Te Te As Te Te As As Te Te As Te Te As Te Te As As Te Te As Te Te As Te Te As As Te Te As Te Te As Te Te As As Te Te As Te Te As Te Te As As Te Te As Te Te As Te Te As As Te Te As Te Te As Te Te As As Te Te As Te Te As Te Te As As Te Te As Te Te As Te Te As As Te Te As Te Te As Te Te As As Te Te As Te Te As Te Te As In Ni In Ni In In Ni In Ni In In Ni In Ni In In Ni In Ni In In Ni In Ni In In Ni In Ni In In Ni In Ni In In Ni In Ni In In Ni In Ni In In Ni In Ni In In Ni In Ni In In Ni In Ni In In Ni In Ni In In Ni In Ni In In Ni In Ni In In Ni In Ni In In Ni In Ni In In Ni In Ni In In Ni In Ni In In Ni In Ni In In Ni In Ni In", "substrate_atoms": 120, "positions_from_the_learned_potential_A": [[-10.04, 6.98, 6.62], [-10.05, 9.43, 7.47], [-10.04, 13.23, 8.06], [-8.05, 8.63, 9.44], [-8.04, 11.13, 10.53], [-10.06, 7.62, 11.19], [-10.05, 10.15, 12.29], [-10.05, 12.77, 13.74], [-8.04, 9.25, 14.22], [-8.04, 11.68, 15.24], [-10.05, 7.87, 16.5], [-10.05, 10.3, 17.52], [-12.06, 6.78, 17.99], [-8.04, 9.4, 19.45], [-8.04, 11.93, 20.54], [-10.05, 8.43, 21.19], [-10.05, 10.96, 22.28], [-10.05, 13.58, 23.73], [-8.04, 10.06, 24.21], [-8.04, 12.49, 25.23], [-10.05, 8.68, 26.49], [-10.05, 11.11, 27.51], [-8.04, 7.59, 27.98], [-8.04, 10.21, 29.44], [-10.11, 5.34, 30.84], [-10.09, 9.21, 31.18], [-10.14, 11.72, 32.29], [-12.25, 7.1, 33.99], [-8.12, 10.25, 34.1], [-10.19, 6.44, 35.53], [-6.02, 6.98, 6.62], [-6.03, 9.43, 7.47], [-8.03, 5.91, 8.06], [-4.03, 8.63, 9.44], [-6.03, 3.81, 10.53], [-6.03, 7.62, 11.19], [-6.03, 10.15, 12.29], [-8.04, 5.44, 13.74], [-4.02, 9.25, 14.22], [-6.03, 4.35, 15.24], [-6.03, 7.87, 16.5], [-6.03, 10.3, 17.52], [-8.04, 6.78, 17.99], [-4.02, 9.4, 19.45], [-6.03, 4.61, 20.54], [-6.03, 8.43, 21.19], [-6.03, 10.96, 22.28], [-8.04, 6.25, 23.73], [-4.02, 10.06, 24.21], [-6.03, 5.16, 25.23], [-6.03, 8.68, 26.49], [-6.03, 11.11, 27.51], [-4.02, 7.59, 27.98], [-4.02, 10.21, 29.44], [-6.04, 5.34, 30.68], [-6.04, 9.15, 31.14], [-6.18, 11.44, 32.45], [-7.14, 7.21, 34.53], [-3.97, 10.25, 34.13], [-6.75, 4.88, 35.79], [-12.05, 14.3, 6.62], [0.0, 2.1, 7.47], [0.01, 5.91, 8.06], [-12.07, 8.63, 9.44], [-12.06, 11.13, 10.53], [-0.0, 0.3, 11.19], [-0.0, 2.82, 12.29], [-0.0, 5.44, 13.74], [-12.06, 9.25, 14.22], [-12.06, 11.68, 15.24], [-0.0, 0.54, 16.5], [-0.0, 2.98, 17.52], [0.0, 6.78, 17.99], [-12.06, 9.4, 19.45], [-12.06, 11.93, 20.54], [-0.0, 1.1, 21.19], [-0.0, 3.63, 22.28], [-0.0, 6.25, 23.73], [-12.06, 10.06, 24.21], [-12.06, 12.49, 25.23], [-0.0, 1.35, 26.49], [-0.0, 3.79, 27.51], [-12.06, 7.59, 27.98], [-12.06, 10.21, 29.44], [-11.97, 12.76, 30.5], [0.05, 1.91, 31.19], [-0.16, 4.44, 32.41], [-1.14, 6.91, 34.02], [-11.69, 10.49, 35.37], [1.57, 7.28, 35.5], [-2.0, 6.98, 6.62], [-4.02, 2.1, 7.47], [-4.01, 5.91, 8.06], [-2.01, 1.3, 9.44], [-2.01, 3.81, 10.53], [-2.01, 7.62, 11.19], [-4.02, 2.82, 12.29], [-4.02, 5.44, 13.74], [-2.01, 1.92, 14.22], [-2.01, 4.35, 15.24], [-2.01, 7.87, 16.5], [-4.02, 2.98, 17.52], [-4.02, 6.78, 17.99], [-2.01, 2.07, 19.45], [-2.01, 4.61, 20.54], [-2.01, 8.43, 21.19], [-4.02, 3.63, 22.28], [-4.02, 6.25, 23.73], [-2.01, 2.73, 24.21], [-2.01, 5.16, 25.23], [-2.01, 8.68, 26.49], [-4.02, 3.79, 27.51], [0.0, 7.59, 27.98], [-2.01, 2.88, 29.44], [-1.98, 5.34, 30.68], [-2.04, 9.1, 31.02], [-4.1, 4.23, 32.4], [-3.96, 6.79, 33.86], [-1.83, 2.88, 33.85], [-2.52, 4.23, 35.96], [-2.94, 8.15, 50.98], [-5.46, 7.45, 49.9], [-3.62, 5.7, 49.2], [-2.93, 8.15, 48.34], [-5.42, 7.45, 47.3], [-2.98, 8.14, 45.76], [-5.46, 7.45, 44.64], [-3.63, 5.7, 43.9], [-2.94, 8.15, 43.16], [-5.43, 7.45, 42.04], [-3.01, 8.15, 40.58], [-5.5, 7.4, 39.3], [-3.59, 5.62, 38.76], [-2.99, 8.09, 38.07], [-5.09, 7.37, 36.65], [-6.1, 5.01, 50.98], [-6.61, 11.64, 49.9], [-4.77, 9.89, 49.2], [-6.09, 5.01, 48.34], [-6.57, 11.64, 47.3], [-6.14, 5.0, 45.76], [-6.61, 11.64, 44.64], [-4.78, 9.89, 43.9], [-6.1, 5.01, 43.16], [-6.58, 11.64, 42.04], [-6.18, 5.01, 40.51], [-6.68, 11.63, 39.34], [-4.9, 9.88, 38.67], [-5.95, 4.98, 37.94], [-7.1, 11.28, 36.6], [-10.41, 6.06, 50.98], [-10.92, 12.68, 49.9], [-9.08, 10.94, 49.2], [-10.4, 6.06, 48.34], [-10.88, 12.68, 47.3], [-10.44, 6.05, 45.76], [-10.92, 12.68, 44.64], [-9.09, 10.94, 43.9], [-10.41, 6.06, 43.16], [-10.89, 12.68, 42.04], [-10.41, 6.08, 40.5], [-10.92, 12.72, 39.43], [-9.15, 10.95, 38.87], [-10.48, 5.99, 37.84], [-10.82, 12.77, 36.81], [-7.25, 9.2, 50.98], [-9.77, 8.5, 49.9], [-7.93, 6.75, 49.2], [-7.24, 9.2, 48.34], [-9.73, 8.5, 47.3], [-7.28, 9.19, 45.76], [-9.77, 8.49, 44.64], [-7.94, 6.75, 43.9], [-7.25, 9.2, 43.16], [-9.74, 8.5, 42.04], [-7.29, 9.13, 40.57], [-9.75, 8.46, 39.38], [-7.94, 6.68, 38.54], [-7.38, 9.18, 38.07], [-9.65, 8.73, 36.76], [1.37, 7.1, 50.98], [-1.15, 6.4, 49.9], [0.69, 4.66, 49.2], [1.38, 7.1, 48.34], [-1.11, 6.4, 47.3], [1.33, 7.1, 45.76], [-1.15, 6.4, 44.64], [0.68, 4.66, 43.9], [1.36, 7.1, 43.16], [-1.12, 6.4, 42.04], [1.34, 7.13, 40.51], [-1.15, 6.41, 39.4], [0.74, 4.73, 38.73], [1.42, 7.13, 37.86], [-1.19, 6.62, 36.82], [-11.56, 10.24, 50.98], [-0.0, 2.22, 49.9], [-12.24, 7.8, 49.2], [-11.55, 10.24, 48.34], [0.03, 2.22, 47.3], [-11.59, 10.24, 45.76], [-0.0, 2.22, 44.64], [-12.25, 7.8, 43.9], [-11.56, 10.24, 43.16], [0.03, 2.22, 42.04], [-11.62, 10.23, 40.55], [0.0, 2.24, 39.39], [-12.22, 7.83, 38.71], [-11.58, 10.26, 37.99], [-0.04, 2.34, 36.74], [-1.79, 3.96, 50.98], [-4.31, 3.26, 49.9], [-2.47, 1.52, 49.2], [-1.78, 3.96, 48.34], [-4.27, 3.26, 47.3], [-1.83, 3.96, 45.76], [-4.31, 3.26, 44.64], [-2.48, 1.52, 43.9], [-1.8, 3.96, 43.16], [-4.28, 3.26, 42.04], [-1.81, 3.95, 40.56], [-4.41, 3.23, 39.41], [-2.49, 1.56, 38.75], [-1.58, 3.96, 38.0], [-4.6, 2.86, 36.73]], "relaxed_positions_A": [[-10.04, 6.98, 6.62], [-10.05, 9.43, 7.47], [-10.04, 13.23, 8.06], [-8.05, 8.63, 9.44], [-8.04, 11.13, 10.53], [-10.06, 7.62, 11.19], [-10.05, 10.15, 12.29], [-10.05, 12.77, 13.74], [-8.04, 9.25, 14.22], [-8.04, 11.68, 15.24], [-10.05, 7.87, 16.5], [-10.05, 10.3, 17.52], [-12.06, 6.78, 17.99], [-8.04, 9.4, 19.45], [-8.04, 11.93, 20.54], [-10.05, 8.43, 21.19], [-10.05, 10.96, 22.28], [-10.05, 13.58, 23.73], [-8.04, 10.06, 24.21], [-8.04, 12.49, 25.23], [-10.05, 8.68, 26.49], [-10.05, 11.11, 27.51], [-8.04, 7.59, 27.98], [-8.04, 10.21, 29.44], [-10.07, 5.34, 30.78], [-10.08, 9.21, 31.16], [-10.13, 11.74, 32.21], [-12.34, 7.08, 34.07], [-8.14, 10.25, 34.18], [-10.16, 6.45, 35.51], [-6.02, 6.98, 6.62], [-6.03, 9.43, 7.47], [-8.03, 5.91, 8.06], [-4.03, 8.63, 9.44], [-6.03, 3.81, 10.53], [-6.03, 7.62, 11.19], [-6.03, 10.15, 12.29], [-8.04, 5.44, 13.74], [-4.02, 9.25, 14.22], [-6.03, 4.35, 15.24], [-6.03, 7.87, 16.5], [-6.03, 10.3, 17.52], [-8.04, 6.78, 17.99], [-4.02, 9.4, 19.45], [-6.03, 4.61, 20.54], [-6.03, 8.43, 21.19], [-6.03, 10.96, 22.28], [-8.04, 6.25, 23.73], [-4.02, 10.06, 24.21], [-6.03, 5.16, 25.23], [-6.03, 8.68, 26.49], [-6.03, 11.11, 27.51], [-4.02, 7.59, 27.98], [-4.02, 10.21, 29.44], [-6.08, 5.32, 30.68], [-6.05, 9.13, 31.15], [-6.11, 11.41, 32.45], [-7.22, 7.28, 34.64], [-3.96, 10.25, 34.14], [-6.72, 4.89, 35.82], [-12.05, 14.3, 6.62], [0.0, 2.1, 7.47], [0.01, 5.91, 8.06], [-12.07, 8.63, 9.44], [-12.06, 11.13, 10.53], [-0.0, 0.3, 11.19], [0.0, 2.82, 12.29], [0.0, 5.44, 13.74], [-12.06, 9.25, 14.22], [-12.06, 11.68, 15.24], [0.0, 0.54, 16.5], [0.0, 2.98, 17.52], [0.0, 6.78, 17.99], [-12.06, 9.4, 19.45], [-12.06, 11.93, 20.54], [0.0, 1.1, 21.19], [0.0, 3.63, 22.28], [0.0, 6.25, 23.73], [-12.06, 10.06, 24.21], [-12.06, 12.49, 25.23], [0.0, 1.35, 26.49], [0.0, 3.79, 27.51], [-12.06, 7.59, 27.98], [-12.06, 10.21, 29.44], [-11.99, 12.75, 30.5], [0.03, 1.91, 31.16], [-0.21, 4.4, 32.39], [-1.13, 6.92, 34.0], [-11.78, 10.49, 35.37], [1.5, 7.31, 35.52], [-2.0, 6.98, 6.62], [-4.02, 2.1, 7.47], [-4.01, 5.91, 8.06], [-2.01, 1.3, 9.44], [-2.01, 3.81, 10.53], [-2.01, 7.62, 11.19], [-4.02, 2.82, 12.29], [-4.02, 5.44, 13.74], [-2.01, 1.92, 14.22], [-2.01, 4.35, 15.24], [-2.01, 7.87, 16.5], [-4.02, 2.98, 17.52], [-4.02, 6.78, 17.99], [-2.01, 2.07, 19.45], [-2.01, 4.61, 20.54], [-2.01, 8.43, 21.19], [-4.02, 3.63, 22.28], [-4.02, 6.25, 23.73], [-2.01, 2.73, 24.21], [-2.01, 5.16, 25.23], [-2.01, 8.68, 26.49], [-4.02, 3.79, 27.51], [0.0, 7.59, 27.98], [-2.01, 2.88, 29.44], [-2.02, 5.35, 30.64], [-2.03, 9.09, 31.02], [-4.06, 4.22, 32.4], [-3.96, 6.82, 33.83], [-1.89, 2.88, 33.85], [-2.53, 4.25, 35.97], [-2.94, 8.13, 51.03], [-5.45, 7.43, 49.95], [-3.61, 5.69, 49.25], [-2.93, 8.13, 48.39], [-5.42, 7.43, 47.35], [-2.97, 8.13, 45.81], [-5.46, 7.43, 44.69], [-3.62, 5.69, 43.95], [-2.94, 8.13, 43.21], [-5.43, 7.43, 42.09], [-3.0, 8.13, 40.61], [-5.47, 7.39, 39.35], [-3.57, 5.61, 38.78], [-3.01, 8.08, 38.1], [-5.08, 7.4, 36.66], [-6.1, 4.99, 51.03], [-6.6, 11.62, 49.95], [-4.76, 9.87, 49.25], [-6.09, 4.99, 48.39], [-6.57, 11.62, 47.35], [-6.13, 4.99, 45.81], [-6.61, 11.62, 44.69], [-4.77, 9.87, 43.95], [-6.1, 4.99, 43.21], [-6.58, 11.62, 42.09], [-6.18, 4.99, 40.55], [-6.69, 11.61, 39.38], [-4.89, 9.88, 38.7], [-5.93, 4.99, 37.98], [-7.05, 11.28, 36.64], [-10.4, 6.04, 51.03], [-10.91, 12.66, 49.95], [-9.07, 10.92, 49.25], [-10.4, 6.04, 48.39], [-10.88, 12.67, 47.35], [-10.44, 6.03, 45.81], [-10.91, 12.66, 44.69], [-9.08, 10.92, 43.95], [-10.41, 6.04, 43.21], [-10.88, 12.67, 42.09], [-10.42, 6.07, 40.52], [-10.91, 12.7, 39.46], [-9.14, 10.93, 38.87], [-10.46, 5.96, 37.85], [-10.83, 12.75, 36.82], [-7.24, 9.18, 51.03], [-9.76, 8.48, 49.95], [-7.92, 6.73, 49.25], [-7.24, 9.18, 48.39], [-9.73, 8.48, 47.35], [-7.28, 9.17, 45.81], [-9.77, 8.48, 44.69], [-7.93, 6.73, 43.95], [-7.25, 9.18, 43.21], [-9.74, 8.48, 42.09], [-7.29, 9.12, 40.62], [-9.71, 8.44, 39.4], [-7.92, 6.66, 38.55], [-7.36, 9.16, 38.12], [-9.67, 8.72, 36.76], [1.37, 7.09, 51.03], [-1.14, 6.38, 49.95], [0.69, 4.64, 49.25], [1.38, 7.08, 48.39], [-1.11, 6.39, 47.35], [1.34, 7.08, 45.81], [-1.15, 6.38, 44.69], [0.69, 4.64, 43.95], [1.37, 7.08, 43.21], [-1.12, 6.39, 42.09], [1.36, 7.1, 40.55], [-1.12, 6.4, 39.43], [0.74, 4.69, 38.75], [1.38, 7.09, 37.87], [-1.23, 6.61, 36.83], [-11.55, 10.23, 51.03], [0.01, 2.2, 49.95], [-12.23, 7.78, 49.25], [-11.55, 10.22, 48.39], [0.04, 2.2, 47.35], [-11.59, 10.22, 45.81], [0.0, 2.2, 44.69], [-12.24, 7.78, 43.95], [-11.56, 10.22, 43.21], [0.03, 2.2, 42.09], [-11.61, 10.22, 40.58], [0.02, 2.21, 39.45], [-12.22, 7.82, 38.71], [-11.55, 10.24, 38.0], [-0.06, 2.32, 36.8], [-1.79, 3.95, 51.03], [-4.3, 3.24, 49.95], [-2.47, 1.5, 49.25], [-1.78, 3.94, 48.39], [-4.27, 3.25, 47.35], [-1.82, 3.94, 45.81], [-4.31, 3.24, 44.69], [-2.47, 1.5, 43.95], [-1.79, 3.94, 43.21], [-4.28, 3.25, 42.09], [-1.8, 3.94, 40.6], [-4.41, 3.22, 39.45], [-2.5, 1.55, 38.8], [-1.61, 3.93, 38.05], [-4.56, 2.85, 36.76]], "largest_force_eV_per_A": 0.039}, "notes_on_the_results": {"warnings": ["The joined cell has rearranged, moving an atom of As in As₂Te₃ by 1.9 Å, and another search could end elsewhere.", "The crystals have begun to react or mix, and the values include that. These atoms have lost at least half of their shortest bonds to their own crystal, and are bonded to the other: 1 Te of As₂Te₃ (from As to Ni), 1 Te of As₂Te₃ (from As to In) and 1 As of As₂Te₃ (from Te to Ni)."]}, "run_times": ["structure search with the learned potential PET-MAD and D3 (225 atoms): 585 s on 16 vCPUs (AMD EPYC).", "r²SCAN+rVV10 potentials and edges of a bulk crystal in our DFT code (10 atoms): 6 s on 16 vCPUs (AMD EPYC).", "HSE06 band edges of a bulk crystal in our DFT code (10 atoms): 19 s on 16 vCPUs (AMD EPYC).", "r²SCAN+rVV10 relaxation of a slab in our DFT code, 3 runs (105 to 225 atoms): 256 to 1,912 s each on 16 vCPUs (Intel Xeon).", "r²SCAN+rVV10 single point of a slab in our DFT code (225 atoms): 504 s on 60 vCPUs (AMD EPYC).", "r²SCAN+rVV10 single point of a slab in our DFT code, 2 runs (105 to 120 atoms): 209 to 266 s each on 16 vCPUs (Intel Xeon)."]}